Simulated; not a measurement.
{"series": "Paramagnetic pairs with Ga on a site of Zn in crystalline InGaZnO₄, with Ga and Zn ordered in rows, at the charge +1", "what_changes": "its partner (a small v is a vacancy)", "about": "These values are gathered from the members' own records, and the series may have further members that aren't given here. A pair of members is compared in the methods that have both. The methods disagree on it if two put it in opposite orders, each by more than any stated margin, and it's otherwise too close to tell if one is within that margin. Signs are counted likewise. A percentage is null where the mean size is within the margin. Agreement between methods doesn't show that they're right.", "quantities": [{"quantity": "the principal hyperfine coupling of ⁶⁹Ga, for the shell and along the axis where it's largest in HSE06, in MHz", "methods_and_checks": ["These are calculated by DFT in VASP, in HSE06, a dielectric-dependent PBE0, r²SCAN and PBEsol, all at HSE06's static structure, with no spin–orbit coupling. Even in the hybrids, a small isotropic part can be off by tens of per cent or more for that reason, as each record's tests on radicals show. Each cell has one k-point. For the same spin density a coupling goes as 1/S. Against measured couplings, HSE06's median error in size was 7% for nuclei other than transition-metal guests' own, which passed our check, and 39% for those, which missed it: d³ and d⁵ ions were too small, and the d⁷ and d⁸ ions of Co, Ni and Cu too large."], "members": [{"member": "Li_Zn, S = 1/2", "HSE06": -83.9, "DD-PBE0": -83.2, "r²SCAN": -81.6, "PBEsol": -69.6}, {"member": "N_O, S = 1/2", "note": "on site 3 of O's 4 kinds (2 Ga and 2 Zn at a mean 2.03 Å in the crystal)", "HSE06": -125.0, "DD-PBE0": -125.0, "r²SCAN": -129.0, "PBEsol": -111.0}, {"member": "Zn_Ga, S = 1/2", "HSE06": -71.5, "DD-PBE0": -70.9, "r²SCAN": -62.4, "PBEsol": -45.4}], "agreement": {"margin": 1.0, "all methods": {"on_each_member's_sign": {"agree": 3, "disagree": 0}, "on_each_pair's_order": {"agree": 3, "disagree": 0}}, "DD-PBE0 against HSE06": {"on_each_member's_sign": {"agree": 3, "disagree": 0}, "on_each_pair's_order": {"agree": 3, "disagree": 0}, "mean_difference": 0.433, "mean_absolute_difference_as_percent_of_the_mean_size": 0.5, "mean_absolute_difference_in_changes_between_members_as_percent_of_their_mean_size": 1.3}, "r²SCAN against HSE06": {"on_each_member's_sign": {"agree": 3, "disagree": 0}, "on_each_pair's_order": {"agree": 3, "disagree": 0}, "mean_difference": 2.47, "mean_absolute_difference_as_percent_of_the_mean_size": 5.5, "mean_absolute_difference_in_changes_between_members_as_percent_of_their_mean_size": 24.5}, "PBEsol against HSE06": {"on_each_member's_sign": {"agree": 3, "disagree": 0}, "on_each_pair's_order": {"agree": 3, "disagree": 0}, "mean_difference": 18.1, "mean_absolute_difference_as_percent_of_the_mean_size": 19.4, "mean_absolute_difference_in_changes_between_members_as_percent_of_their_mean_size": 22.6}}}, {"quantity": "the principal hyperfine coupling of ¹¹⁵In, for the shell and along the axis where it's largest in HSE06, in MHz", "methods_and_checks": ["These are calculated by DFT in VASP, in HSE06, a dielectric-dependent PBE0, r²SCAN and PBEsol, all at HSE06's static structure, with no spin–orbit coupling. Even in the hybrids, a small isotropic part can be off by tens of per cent or more for that reason, as each record's tests on radicals show. Each cell has one k-point. For the same spin density a coupling goes as 1/S. Against measured couplings, HSE06's median error in size was 7% for nuclei other than transition-metal guests' own, which passed our check, and 39% for those, which missed it: d³ and d⁵ ions were too small, and the d⁷ and d⁸ ions of Co, Ni and Cu too large."], "members": [{"member": "Li_Zn, S = 1/2", "HSE06": -16.9, "DD-PBE0": -16.4, "r²SCAN": -17.0, "PBEsol": -20.3}, {"member": "N_O, S = 1/2", "note": "on site 3 of O's 4 kinds (2 Ga and 2 Zn at a mean 2.03 Å in the crystal)", "HSE06": -22.8, "DD-PBE0": -22.3, "r²SCAN": -18.1, "PBEsol": -9.89}, {"member": "Zn_Ga, S = 1/2", "HSE06": -13.5, "DD-PBE0": -13.0, "r²SCAN": -23.1, "PBEsol": -18.4}], "agreement": {"margin": 1.0, "all methods": {"on_each_member's_sign": {"agree": 3, "disagree": 0}, "on_each_pair's_order": {"agree": 0, "disagree": 3}}, "DD-PBE0 against HSE06": {"on_each_member's_sign": {"agree": 3, "disagree": 0}, "on_each_pair's_order": {"agree": 3, "disagree": 0}, "mean_difference": 0.5, "mean_absolute_difference_as_percent_of_the_mean_size": 2.8, "mean_absolute_difference_in_changes_between_members_as_percent_of_their_mean_size": 0.0}, "r²SCAN against HSE06": {"on_each_member's_sign": {"agree": 3, "disagree": 0}, "on_each_pair's_order": {"agree": 1, "disagree": 2}, "mean_difference": -1.67, "mean_absolute_difference_as_percent_of_the_mean_size": 27.1, "mean_absolute_difference_in_changes_between_members_as_percent_of_their_mean_size": 153.8}, "PBEsol against HSE06": {"on_each_member's_sign": {"agree": 3, "disagree": 0}, "on_each_pair's_order": {"agree": 1, "disagree": 2}, "mean_difference": 1.54, "mean_absolute_difference_as_percent_of_the_mean_size": 39.9, "mean_absolute_difference_in_changes_between_members_as_percent_of_their_mean_size": 191.5}}}, {"quantity": "the principal hyperfine coupling of ¹⁷O, for the shell and along the axis where it's largest in HSE06, in MHz", "methods_and_checks": ["These are calculated by DFT in VASP, in HSE06, a dielectric-dependent PBE0, r²SCAN and PBEsol, all at HSE06's static structure, with no spin–orbit coupling. Even in the hybrids, a small isotropic part can be off by tens of per cent or more for that reason, as each record's tests on radicals show. Each cell has one k-point. For the same spin density a coupling goes as 1/S. Against measured couplings, HSE06's median error in size was 7% for nuclei other than transition-metal guests' own, which passed our check, and 39% for those, which missed it: d³ and d⁵ ions were too small, and the d⁷ and d⁸ ions of Co, Ni and Cu too large."], "members": [{"member": "Li_Zn, S = 1/2", "HSE06": -304.0, "DD-PBE0": -304.0, "r²SCAN": -316.0, "PBEsol": -179.0}, {"member": "N_O, S = 1/2", "note": "on site 3 of O's 4 kinds (2 Ga and 2 Zn at a mean 2.03 Å in the crystal)", "HSE06": -22.4, "DD-PBE0": -22.3, "r²SCAN": -22.4, "PBEsol": -21.9}, {"member": "Zn_Ga, S = 1/2", "HSE06": -282.0, "DD-PBE0": -282.0, "r²SCAN": -226.0, "PBEsol": -126.0}], "agreement": {"margin": 1.0, "all methods": {"on_each_member's_sign": {"agree": 3, "disagree": 0}, "on_each_pair's_order": {"agree": 3, "disagree": 0}}, "DD-PBE0 against HSE06": {"on_each_member's_sign": {"agree": 3, "disagree": 0}, "on_each_pair's_order": {"agree": 3, "disagree": 0}, "mean_difference": 0.0333, "mean_absolute_difference_as_percent_of_the_mean_size": 0.0, "mean_absolute_difference_in_changes_between_members_as_percent_of_their_mean_size": 0.0}, "r²SCAN against HSE06": {"on_each_member's_sign": {"agree": 3, "disagree": 0}, "on_each_pair's_order": {"agree": 3, "disagree": 0}, "mean_difference": 14.7, "mean_absolute_difference_as_percent_of_the_mean_size": 11.2, "mean_absolute_difference_in_changes_between_members_as_percent_of_their_mean_size": 24.1}, "PBEsol against HSE06": {"on_each_member's_sign": {"agree": 3, "disagree": 0}, "on_each_pair's_order": {"agree": 3, "disagree": 0}, "mean_difference": 93.8, "mean_absolute_difference_as_percent_of_the_mean_size": 46.3, "mean_absolute_difference_in_changes_between_members_as_percent_of_their_mean_size": 55.2}}}, {"quantity": "the principal hyperfine coupling of ⁶⁷Zn, for the shell and along the axis where it's largest in HSE06, in MHz", "methods_and_checks": ["These are calculated by DFT in VASP, in HSE06, a dielectric-dependent PBE0, r²SCAN and PBEsol, all at HSE06's static structure, with no spin–orbit coupling. Even in the hybrids, a small isotropic part can be off by tens of per cent or more for that reason, as each record's tests on radicals show. Each cell has one k-point. For the same spin density a coupling goes as 1/S. Against measured couplings, HSE06's median error in size was 7% for nuclei other than transition-metal guests' own, which passed our check, and 39% for those, which missed it: d³ and d⁵ ions were too small, and the d⁷ and d⁸ ions of Co, Ni and Cu too large."], "members": [{"member": "Li_Zn, S = 1/2", "HSE06": -15.0, "DD-PBE0": -14.9, "r²SCAN": -17.1, "PBEsol": -17.0}, {"member": "N_O, S = 1/2", "note": "on site 3 of O's 4 kinds (2 Ga and 2 Zn at a mean 2.03 Å in the crystal)", "HSE06": -18.6, "DD-PBE0": -18.6, "r²SCAN": -21.6, "PBEsol": -16.6}, {"member": "Zn_Ga, S = 1/2", "HSE06": -28.0, "DD-PBE0": -27.8, "r²SCAN": -30.2, "PBEsol": -20.8}], "agreement": {"margin": 1.0, "all methods": {"on_each_member's_sign": {"agree": 3, "disagree": 0}, "on_each_pair's_order": {"agree": 2, "disagree": 0, "too_close_to_tell": 1}}, "DD-PBE0 against HSE06": {"on_each_member's_sign": {"agree": 3, "disagree": 0}, "on_each_pair's_order": {"agree": 3, "disagree": 0}, "mean_difference": 0.1, "mean_absolute_difference_as_percent_of_the_mean_size": 0.5, "mean_absolute_difference_in_changes_between_members_as_percent_of_their_mean_size": 1.5}, "r²SCAN against HSE06": {"on_each_member's_sign": {"agree": 3, "disagree": 0}, "on_each_pair's_order": {"agree": 3, "disagree": 0}, "mean_difference": -2.43, "mean_absolute_difference_as_percent_of_the_mean_size": 11.9, "mean_absolute_difference_in_changes_between_members_as_percent_of_their_mean_size": 6.9}, "PBEsol against HSE06": {"on_each_member's_sign": {"agree": 3, "disagree": 0}, "on_each_pair's_order": {"agree": 2, "disagree": 0, "too_close_to_tell": 1}, "mean_difference": 2.4, "mean_absolute_difference_as_percent_of_the_mean_size": 18.2, "mean_absolute_difference_in_changes_between_members_as_percent_of_their_mean_size": 70.8}}}]}